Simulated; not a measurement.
{"reaction": "Ni(acac)2 + SiH(CH3)3 → NiH(acac) + Si(CH3)3(OC(CH3)(CHC(CH3)(O)))", "what": "Exchange of ligands in the gas: acac on Ni changes places with H on the Si of SiH(CH3)3.", "abbreviations": {"acac": "acetylacetonate, C5H7O2"}, "about": "One reaction of two uncharged molecules in the gas. The first is a precursor for atomic layer or chemical vapour deposition, a fragment of one or the product of its earlier exchanges, and the other a co-reactant, etchant, by-product or radical that it may meet. Such reactions run where doses overlap, and are only analogues of those on a surface. The reaction was listed by rule, so the same pair may react faster in another way, and its molecules may never have been made. Each is taken as a monomer, though some, such as BH3 and many of Al's, dimerise. Formulas show which atoms are joined, and no multiple bonds.", "method": {"program": "PySCF 2.15.1, in Gaussian basis sets with density fitting. Elements beyond Kr have scalar-relativistic core potentials, and lighter ones no relativity.", "search": "The learned potential OrbMol-v2 searched each molecule's shapes, conformers and spins. It sought the path from random guesses with the bonds half made, and by drawing the free molecules together, and followed each saddle down on both sides. Isomers of one complex are taken to interconvert freely.", "structures": "The lowest few forms of each molecule and the lowest path's saddles were relaxed in ωB97X-D3(BJ), in def2-TZVP with def2-SVP on C and H. So were that path's intermediates, and the reactants' complex and the deepest one where the potential binds them by over 34 kJ/mol, in one whole spin. That functional also gave the harmonic vibrations (by finite differences), the dipoles, the Mayer bond orders and the Hirshfeld charges, whose free atoms are spherical, spin-restricted Hartree–Fock ones.", "energies": "Single points on those structures in def2-TZVPD, with no counterpoise correction. ωB97M-V is the main method, and each molecule has the spin that is lowest in it. Open shells are unrestricted, and so is a singlet saddle, pair's complex or molecule with a partly filled d shell, where ωB97X-D3(BJ) finds that lower. Those states were tested for stability only in that functional, from which the others start. The d⁰ molecules of Cr, Ru and Os were tested too, unless a doubt says otherwise, but are taken as open shells only where all four functionals prefer that by 8 kJ/mol or more, since exact exchange favours it. Other singlet molecules are restricted and untested. r²SCAN has no exact exchange, and usually puts barriers too low. Spin–orbit coupling is left out, but for the levels of free O, OH and halogen atoms, which are from separate first-order PBE0 runs in our DFT code.", "thermal_terms": "Ideal gases at 1 bar, of rigid rotors with unscaled harmonic vibrations, each in one conformer. The entropy of modes under about 100 cm⁻¹ is damped by Grimme's formula. All the methods share these terms.", "rates": "Transition-state theory from the free reactants over each saddle, with Eckart's tunnelling. That is in series with their meeting, as hard spheres 5 Å across, and with the products' parting, by detailed balance with such a meeting (or for a single product, with its falling apart at kT/h). They're forward rates, in the limit of high pressure, with any complex in a steady state. An error of 10 kJ/mol changes one eightfold at 300 °C. The shared entropies' error can be tenfold too, and isn't in the spread."}, "known_errors": ["Against measurements on small molecules, ωB97M-V missed three of our five marks. Its reaction enthalpies are off by 7 kJ/mol on average (8%) in 27 cases with no transition metal, which passed, and by 20 (24%) in 14 with one, which missed. Its 16 rates of abstraction are off threefold on average, which passed. Its 12 other rates are off twentyfold, and their changes between like cases by 106%, which missed. The worst are its only two of transition metals: Ti(NMe2)4 with NH3 is ten million times too slow, for no known reason, and Fe(CO)4 with H2, which changes spin, 20,000 times too fast. Its 20 activation energies are off by 7 kJ/mol (42%), which missed. In that order CCSD(T), which lacks that Ti case, is off by 6%, 16%, elevenfold, eightfold and 21%. Four more cases have no calculated rate. Nearly all the rates are of silanes and germanes, and none is of Mo, W, Ru, Rh or Ir, nor of an exchange between centres, a silylation, an addition to an oxo or a transfer of O.", "In 47 random cases with a rate, most of them small, a separate search from other random starts gave one over ten times higher in 1 (2%), by 300,000 times, and over ten times lower in 2.", "DFT refines only the potential's lowest saddle for a stage, unless that fails. "], "molecules": {"Ni(acac)2": {"spin": "triplet", "other_spins_over_it_kJ_mol": {"singlet": {"ωB97M-V": 2.5, "PW6B95-D3(BJ)": -3.7, "PBE0-D3(BJ)": 3.9, "r²SCAN-D4": -16.6}}, "reacting_bonds": ["Ni–O 1.93 Å, order 0.53; summed over that group's 2 donor atoms, 1.03"], "charges_e": ["Ni +0.42"], "dipole_D": 0.79, "symmetry_number": 2}, "SiH(CH3)3": {"spin": "singlet", "reacting_bonds": ["Si–H 1.49 Å, order 0.94"], "charges_e": ["Si +0.36"], "dipole_D": 0.64, "symmetry_number": 3}, "NiH(acac)": {"spin": "triplet", "other_spins_over_it_kJ_mol": {"singlet, as one determinant that mixes spins (⟨S²⟩ is 0.60 in ωB97M-V), so the pure spin's gap can be twice this": {"ωB97M-V": 28.2, "PW6B95-D3(BJ)": 25.4, "PBE0-D3(BJ)": 30.5, "r²SCAN-D4": 25.6}}, "reacting_bonds": ["Ni–H 1.53 Å, order 0.98"], "charges_e": ["Ni +0.32"], "dipole_D": 3.61, "symmetry_number": 1}, "Si(CH3)3(OC(CH3)(CHC(CH3)(O)))": {"spin": "singlet", "reacting_bonds": ["Si–O 1.68 Å, order 1.01"], "charges_e": ["Si +0.45"], "dipole_D": 4.16, "symmetry_number": 1}}, "reaction_enthalpy_at_298_K_kJ_mol": {"ωB97M-V": 114.5, "PW6B95-D3(BJ)": 119.6, "PBE0-D3(BJ)": 121.0, "r²SCAN-D4": 126.3, "range": "11.8 kJ/mol, 10% of their mean size", "signs": "agree"}, "of_which_zero_point_kJ_mol": -5.7, "reaction_entropy_at_298_K_J_mol_K": 29.5, "ωB97M-V_reaction_free_energy_at_1_bar_kJ_mol": {"100 °C": 103.6, "200 °C": 100.7, "300 °C": 97.7, "400 °C": 94.6}, "paths": [{"whole_spin": "triplet", "tries": 176, "path": "The lowest found. A lower one may exist.", "stages": [{"saddle_between": "the reactants' complex and the products' complex, by descents on the potential, whose saddle is like this one", "imaginary_mode_cm-1": "76i", "enthalpy_over_the_free_reactants_at_298_K_kJ_mol": {"ωB97M-V": 65.4, "PW6B95-D3(BJ)": 70.9, "PBE0-D3(BJ)": 74.5, "r²SCAN-D4": 69.6, "range": "9.1 kJ/mol, 13% of their mean size", "signs": "agree"}, "of_which_zero_point_kJ_mol": 3.6, "entropy_at_298_K_J_mol_K": -195.7, "parting": ["Ni–O 2.05 Å, order 0.35; summed over that group's 2 donor atoms, 0.60", "Si–H 1.72 Å, order 0.50"], "forming": ["Ni–H 1.64 Å, order 0.49", "Si–O 1.91 Å, order 0.53"], "other_bonds_between_the_two": ["Ni–Si 2.79 Å, order 0.22"], "charge_on_the_first_reactants_atoms_e": 0.1, "spin_on_them": 1.92, "structure_Å": "Ni 0.00 0.00 0.00; C -3.58 2.29 0.01; H -4.59 2.09 -0.36; H -3.61 2.57 1.07; H -3.15 3.15 -0.54; C -2.66 1.10 -0.16; O -1.47 1.28 0.24; C -3.17 -0.09 -0.71; H -4.22 -0.10 -1.00; C -2.45 -1.29 -0.84; C -3.14 -2.52 -1.37; H -3.11 -3.30 -0.59; H -2.59 -2.90 -2.24; H -4.19 -2.33 -1.64; O -1.22 -1.44 -0.55; C 1.20 0.16 -4.13; H 0.73 1.14 -4.28; H 2.26 0.21 -4.43; H 0.72 -0.59 -4.78; C 1.10 -0.26 -2.69; O 0.62 0.55 -1.88; C 1.56 -1.59 -2.35; H 1.76 -2.28 -3.17; C 1.78 -2.02 -1.07; C 2.15 -3.44 -0.75; H 1.32 -3.87 -0.16; H 2.30 -4.04 -1.65; H 3.05 -3.46 -0.12; O 1.65 -1.23 -0.01; C 3.06 -0.05 2.36; H 4.14 0.00 2.57; H 2.71 -1.05 2.65; H 2.55 0.69 2.99; Si 2.72 0.26 0.54; H 1.12 0.78 0.91; C 2.95 2.06 0.01; H 2.44 2.74 0.71; H 4.01 2.33 -0.06; H 2.49 2.22 -0.98; C 4.22 -0.50 -0.37; H 5.11 0.07 -0.06; H 4.14 -0.41 -1.46; H 4.39 -1.56 -0.13"}], "lowest_complexes_found": [{"what": "the reactants' complex", "enthalpy_over_the_free_reactants_at_298_K_kJ_mol": {"ωB97M-V": -29.5, "PW6B95-D3(BJ)": -27.4, "PBE0-D3(BJ)": -27.7, "r²SCAN-D4": -32.9, "range": "5.5 kJ/mol, 19% of their mean size", "signs": "agree"}, "entropy_at_298_K_J_mol_K": -167.8, "parting": ["Ni–O 1.96 Å, order 0.50; summed over that group's 2 donor atoms, 0.96", "Si–H 1.51 Å, order 0.75"], "forming": ["Ni–H 1.89 Å, order 0.21", "Si–O 3.35 Å, order 0.00"], "other_bonds_between_the_two": ["Ni–Si 3.08 Å, order 0.14"], "charge_on_the_first_reactants_atoms_e": -0.07, "spin_on_them": 1.96}]}], "rates": {"°C": [100, 200, 300, 400], "log10_rate_constant_cm3_per_molecule_and_s": {"ωB97M-V": [-25.9, -23.8, -22.4, -21.5], "PW6B95-D3(BJ)": [-26.6, -24.4, -22.9, -21.9], "PBE0-D3(BJ)": [-27.2, -24.8, -23.3, -22.2], "r²SCAN-D4": [-26.5, -24.3, -22.8, -21.8], "range": [1.3, 1.0, 0.9, 0.7]}, "ωB97M-V_log10_chance_per_collision": [-16.3, -14.3, -13.0, -12.1], "ωB97M-V_limited_at_300_°C_by": "a saddle", "ωB97M-V_tunnelling_factor_at_the_highest_saddle": [1.0, 1.0, 1.0, 1.0]}, "doubts": ["Some of these results are doubtful; see the notes after them."], "notes_on_the_results": {"doubts": ["Ni(acac)2 is lower as a singlet in PW6B95-D3(BJ) (4 kJ/mol) and r²SCAN-D4 (17 kJ/mol), but every method's values are for the triplet."]}, "run_times": ["search over shapes, conformers and spins, with the learned potential OrbMol-v2, 2 runs (27 to 29 atoms): 201 to 203 s each on 16 vCPUs (AMD EPYC).", "ωB97X-D3(BJ) relaxations and vibrations, and single points in four functionals, in PySCF (29 atoms): 9,470 s on 16 vCPUs (AMD EPYC).", "search over shapes, conformers and spins, with the learned potential OrbMol-v2, 2 runs (14 to 16 atoms): 17 to 90 s each on 4 vCPUs (AMD EPYC, Intel Xeon).", "ωB97X-D3(BJ) relaxations and vibrations, and single points in four functionals, in PySCF (14 atoms): 213 s on 4 vCPUs (AMD EPYC).", "ωB97X-D3(BJ) relaxations and vibrations, and single points in four functionals, in PySCF, 2 runs (16 to 27 atoms): 2,728 to 4,792 s each on 8 vCPUs (AMD EPYC, Intel Xeon).", "search for a reaction's path, with the learned potential OrbMol-v2 (43 atoms): 4,530 s on 16 vCPUs (AMD EPYC).", "ωB97X-D3(BJ) saddle search and vibrations, and single points in four functionals, in PySCF (43 atoms): 29,922 s on 32 vCPUs (AMD EPYC).", "ωB97X-D3(BJ) relaxation of a complex, its vibrations, and single points in four functionals, in PySCF (43 atoms): 32,912 s on 32 vCPUs (AMD EPYC).", "search for a reaction's path, with the learned potential OrbMol-v2 (43 atoms): 1,489 s on 32 vCPUs (Intel Xeon)."]}